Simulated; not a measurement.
{"film": "amorphous In–Ga–Zn oxide (In:Ga:Zn = 2:1:3)", "defect": "an added N₂ molecule", "series": "N₂ molecules in amorphous In–Ga–Zn oxide (In:Ga:Zn = 2:1:3), from site to site", "method": "Plane-wave PAW DFT in our DFT code, at the one k-point (¼, ¼, ¼) and at the film's own fixed lattice. r²SCAN found the structures, with the middle of a smooth cutoff at 330 eV in the searches and then at 540 eV. HSE06, DD-PBE0 and HISS are single points at those structures, at 510 eV. DD-PBE0 has 1/ε∞ = 0.26 of exact exchange, by the film's calculated ε∞, and HISS is a double range-separated hybrid. An even number of electrons was relaxed without spin, and then tested for a lower magnetic state in r²SCAN, but not in the hybrids. \"HSE06, relaxed\" is no single point, but has each structure converged again in HSE06. At each charge DFT relaxed starting structures about the site. Where a first round of those gave a form of the wanted sort, with an even number of electrons, a learned potential proposed more. The lowest form of that sort was taken, which needn't be the lowest in the cell. Where hops were searched, it then settled, step by step, into any lower minimum that it reaches with its charge kept, either over less than 0.2 eV or, if that minimum is no hop away, by a way no higher than its lowest hop. The film wasn't annealed about it. Only whole, neutral N₂ was searched. The first starts lay within about 3.5 Å of the chosen O, and were followed wherever they relaxed to. No dispersion correction was added, which would lower a molecule's energy in the film. Its turning and rattling are treated as harmonic vibrations, which is crude in a wide void. A hop moves the defect by over 1.5 Å, or changes which anions are bonded to each other. It keeps its charge all the way, and in r²SCAN has a barrier back of at least 0.15 eV. Ways on which the charge leaves for a band weren't aimed at, and don't count. A hop may only cross the void that it's in, and leaving that can take several times as much, so the lowest doesn't show how mobile it is. It starts beside its cell's widest void, so the barriers to leaving that are probably higher than those between narrower places. A hop's barrier is r²SCAN's highest saddle over the start, with no zero-point energy or correction for images. Where it has several, those within 0.1 eV of that one were tested too, and some lower ones, as where its prefactor is large. Its rate adds the waiting time over any of them that lengthens the wait by a quarter or more in some method. An untested one may still be the slowest. A rate is along that one way, and counts no time in any minimum but the start. A hop's end may fall further. A single hop may be undone, so these aren't the activation energies of diffusion. Climbing-image nudged elastic bands (NEBs) ran towards the likeliest neighbouring minima. A saddle was sought at each hump, and any that converged was relaxed down both sides, until saddles, or NEBs with no hump, joined the two ends, or a few rounds had run. The lowest hops found are given, with each sort of end in turn. Rates are from harmonic transition-state theory with quantum modes and no thermal expansion, times Skodje and Truhlar's tunnelling factor for a parabolic barrier. A prefactor is one saddle's rate divided by exp(−barrier/kT), so it includes the zero-point energy, which the barrier leaves out. Every method's rate has r²SCAN's prefactor, in which any other mode within 15 cm⁻¹ of zero counts as 15. The modes are the whole cell's, at the lower cutoff. Structures and charges are r²SCAN's. A way that was still unjoined after a few rounds of NEBs was dropped, unless those put it under every joined hop, in which case more were run. In, Ga and Zn count as bonded to O, F or N within 2.65, 2.35 and 2.5 Å, and to Cl within 0.35 more. Two anions are bonded within 2.1 Å, or 2.3 with Cl. A metal's count of O leaves out an added O₂. Its bond to O is broken or made if it passes that length by 0.15 Å on both sides.", "film's_making": "The film is modelled by 7 cubic, periodic and stoichiometric cells of 162 atoms, with no surface and no hydrogen of their own. A learned potential cooled each from a melt, at 10 K/ps from 1,900 to 700 K, at no pressure. 3 more of this film's cells were dropped for beginning to crystallise. r²SCAN relaxed the cells to zero pressure, though a cube keeps a shear stress of about 1 GPa, and aged them: it put a vacancy (neutral, and +2) or a proton at each O, or a hydride beside each metal atom, relaxed, undid that and relaxed again, and kept any form that was over 0.04 eV lower with no O–O or metal–metal bond. A wider search can still find lower ones. A sputtered or ALD film isn't made so, and its structure may differ.", "known_errors": "At 14 sites of seven such defects in two compositions, r²SCAN's search was repeated with about twice the starts and paths. Two, of F and Cl in an O's place, found lower starts and hadn't ended. Of the others' 14 lowest barriers, eight stayed within 0.05 eV, and six fell, by 3 to 23%, so a lower hop is often missed. Converged again in cells four times as large, in r²SCAN at the lower cutoff, 13 barriers moved by 0.06 eV (root mean square; 4% of their mean), and one of them by about 20%. Another, which moves 26 atoms, didn't converge there. At the same structures, 94 r²SCAN barriers, none of them O₂'s, differed in VASP by 0.05 eV (root mean square; 4% of their mean), and the oxide ion's by 9%. Against the RPA at the same structures, 131 barriers of F, Cl, N₂ and the oxide ion differed by 8% in r²SCAN, 4% in HSE06, 5% in DD-PBE0 and 14% in HISS (root mean squares, over their mean of 1.3 eV). These defects' prefactors weren't tested, and nor was the harmonic approximation.", "lab_check": "We know of no measured barrier or rate that is surely this defect's, so these values are unchecked.", "cell": {"atoms": "In24 Ga12 Zn36 O90", "side_Å": 12.69, "film's_density_g/cm³": 6.06}, "site": "cell 3, site 130, an O that was chosen beside its cell's widest void", "charges": [{"charge": "0", "start": {"it_is": "an N₂ molecule", "bonds": ["N–N at 1.098 Å"], "its_anions": [{"atom": "N", "its_metals_(and_how_many_O_each_has)": "none", "Bader_charge_e": -0.03}, {"atom": "N", "its_metals_(and_how_many_O_each_has)": "Zn at 2.48 Å (4 O)", "Bader_charge_e": -0.11}]}, "search": "12 relaxations at neighbouring places, 16 NEBs and 12 saddles, some of which may be the same", "hops": [{"hop": "N₂ moves to another place", "its_move_Å": 4.92, "saddles_on_the_way": 2, "film's_change": {"furthest_move": "N by 5.71 Å", "move_over_0.5_Å": "2 N and 1 O", "bonds_broken": "1 In–O"}, "saddle": {"its_unstable_mode_moves_most": "N", "bonds": ["N–N at 1.101 Å"], "its_anions": [{"atom": "N", "its_metals_(and_how_many_O_each_has)": "none", "Bader_charge_e": -0.03}, {"atom": "N", "its_metals_(and_how_many_O_each_has)": "Zn at 2.20 Å (3 O)", "Bader_charge_e": -0.1}], "atoms_within_3.5_Å_of_the_moving_N_xyz": "N 0.00 0.00 0.00; N 0.93 0.53 -0.25; Zn -1.43 1.48 0.78; O -0.24 -1.00 -2.10; O -0.19 1.18 2.17; Zn 0.34 -2.54 -1.06; O 2.31 -0.31 1.61; Ga 1.25 -0.08 -2.62; Ga 1.69 1.53 2.09; O -2.46 1.83 -0.78; Zn -2.16 -0.67 -2.26; O -2.94 0.33 1.24; O 1.57 -2.83 0.38; O 2.71 -0.82 -1.86; O 1.28 1.75 -2.66", "imaginary_wavenumber_cm⁻¹": 71}, "end": {"it_is": "an N₂ molecule", "bonds": ["N–N at 1.100 Å"], "its_anions": [{"atom": "N", "its_metals_(and_how_many_O_each_has)": "In at 2.45 Å (4 O)", "Bader_charge_e": -0.08}, {"atom": "N", "its_metals_(and_how_many_O_each_has)": "Zn at 2.15 Å (4 O)", "Bader_charge_e": -0.07}]}, "end_over_the_start_eV": {"r²SCAN": 0.45, "HSE06": 0.46, "DD-PBE0": 0.47, "HISS": 0.47}, "barrier_eV": {"r²SCAN": 1.76, "HSE06": 1.89, "DD-PBE0": 1.91, "HISS": 2.03}, "barrier's_range_across_methods": {"eV": 0.26, "percent_of_their_mean": 14}, "zero-point_change_eV": 0.0, "rates": {"100 °C": {"prefactor_THz": 67.0, "log10_of_the_rate_per_second": {"r²SCAN": -10.0, "HSE06": -11.7, "DD-PBE0": -11.9, "HISS": -13.5}, "range_in_decades": 3.6}, "250 °C": {"prefactor_THz": 73.0, "log10_of_the_rate_per_second": {"r²SCAN": -3.1, "HSE06": -4.4, "DD-PBE0": -4.5, "HISS": -5.7}, "range_in_decades": 2.5}, "400 °C": {"prefactor_THz": 75.0, "log10_of_the_rate_per_second": {"r²SCAN": 0.7, "HSE06": -0.3, "DD-PBE0": -0.4, "HISS": -1.3}, "range_in_decades": 2.0}}, "notes": ["At the saddle, relaxing in HSE06 led to another structure, with a move of 0.6 Å, so that has no value.", "At the end, relaxing in HSE06 led to another structure, with a move of 1.0 Å, so that has no value."]}], "barriers_of_the_other_hops_that_were_found,_in_r²SCAN_at_the_lower_cutoff_eV": [1.85, 2.67, 2.71]}], "note_on_the_runs": "A run of rough relaxations has up to four, with the time of all and the steps of the longest.", "run_times": ["rough r²SCAN relaxations of a search, in our DFT code, 3 runs (164 atoms): 1,144 to 1,338 s each on 4 vCPUs (Intel Xeon).", "rough r²SCAN bands, with their saddles and descents, in our DFT code, 16 runs (164 atoms): 294 to 3,674 s each on 4 vCPUs (AMD EPYC, AMD EPYC 9755).", "r²SCAN saddle search and single point, in our DFT code (164 atoms): 849 s on 8 vCPUs (Intel Xeon).", "single points in HSE06, DD-PBE0, HISS, with the search for lower states, in our DFT code, 2 runs (164 atoms): 39 to 45 s each on one H100.", "HSE06 saddle search and single point, in our DFT code (164 atoms): 58 s on one H100.", "r²SCAN relaxation and single point, in our DFT code (164 atoms): 163 s on 8 vCPUs (AMD EPYC).", "HSE06 relaxation and single point, in our DFT code (164 atoms): 25 s on one H100.", "the whole cell's rough r²SCAN force constants, by finite differences, in our DFT code, 2 runs (164 atoms): 182 to 237 s each on one H100."]}